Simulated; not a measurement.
{"property": "ideal shear strength", "host": "NbN", "host_structure": "rock-salt", "load": "shear on (1 1 0) along [1 -1 0]", "hydrostatic_pressure_GPa": 8, "series": ["The ideal strength of rock-salt NbN in shear on (1 1 0) along [1 -1 0], by pressure"], "definition": "The crystal's (1 1 0) planes, whose normal is z, are sheared evenly towards [1 -1 0], which is x, with its atoms and the other five stresses relaxed. The pressure, which is negative in tension, is applied first and kept. Strains are from that state, and stresses are beyond it. The ideal strength is the first peak of the true stress against the engineering strain, along a path that keeps the cell's periodicity and the symmetry that the load leaves. It is an upper bound for a crystal with no defects, and real ones usually fail far below it.", "method": "r²SCAN, PBEsol and RPBE each relaxed the crystal and followed its own path, in VASP 6.6.1 (a patched build), in a cell of 2 atoms with 6,859 k-points and Methfessel–Paxton smearing of 0.2 eV. All values are from plane waves to 600 eV and the PAW datasets Nb_sv_GW and N_GW_new. Stresses were corrected for the basis's Pulay stress. An optimiser of ours relaxed whatever the load's symmetry leaves free, until what was left should change the stress by about 1% or 0.02 GPa, though a point, even the peak, can be some 6% high where the crystal is about to give way. The highest point was then nudged, within that symmetry, and relaxed again more tightly. A fall of under 2% or 0.12 GPa isn't counted as a peak. The peak is the highest calculated point, so its strain can be off by half a step, and its stress can be about 2% low. The runs had no spin, and at the highest stress a start from parallel moments found no lower state. There is no spin–orbit coupling, zero-point motion or temperature.", "known_errors": "Values of this sort haven't been checked against measurements. In a sample of cases, a finer k-mesh with less smearing moved most peaks by under 1%, but several metals' by up to 7%. Where a curve pauses, the mesh can also decide whether that pause counts as the first peak, and so change the value severalfold. Single points in a second code, our DFT code, on the same structures gave most peak stresses within 2%, and all over 1 GPa within 6%. A metal's first slope is less certain than its peak. ", "doubts": ["Some of these results are doubtful; see the notes after them."], "peak_stress_GPa": {"r2SCAN": 30.1, "PBEsol": 32.2, "RPBE": 26.5}, "agreement": "The methods span 5.7 GPa, or 19% of their mean size.", "strain_at_the_peak_percent": {"r2SCAN": 17.5, "PBEsol": 17.5, "RPBE": 17.5}, "how_the_path_ends": {"r2SCAN, PBEsol and RPBE": "The stress passes through a smooth peak."}, "earlier_instability": "Whether a distortion that the path forbids sets in earlier wasn't tested.", "unstrained_crystal": {"space_group": "Fm-3m (225)", "conventional_cell_to_which_the_indices_refer": {"r2SCAN": {"a_ang": 4.377}, "PBEsol": {"a_ang": 4.347}, "RPBE": {"a_ang": 4.404}}, "structure_r2SCAN": {"cell_ang": [[-1.547, -2.188, 1.547], [1.547, -2.188, 1.547], [0.0, 0.0, 3.095]], "atoms_ang": ["Nb 0.000 0.000 0.000", "N 0.000 -2.188 3.095"]}}, "path_r2SCAN": {"columns": ["strain_percent", "stress_GPa", "enthalpy_meV_per_atom", "volume_change_percent", "strain_along_z_percent", "the_Nb–N_bond_that_stretches_most_ang"], "rows": ["0.0 | 0.0 | 0.0 | 0.0 | 0.0 | 2.188", "1.4 | 4.32 | 2.0 | 0.0 | 0.1 | 2.204", "3.5 | 10.2 | 12.0 | 0.2 | 0.3 | 2.23", "7.0 | 18.9 | 45.5 | 0.8 | 1.4 | 2.276", "10.5 | 25.6 | 97.1 | 1.7 | 2.9 | 2.328", "14.0 | 29.2 | 160.4 | 2.9 | 4.9 | 2.386", "17.5 | 30.1 | 230.5 | 4.2 | 8.0 | 2.445", "19.2 | 29.9 | 266.1 | 4.9 | 9.8 | 2.475", "21.0 | 28.6 | 311.4 | 5.1 | 15.2 | 2.511"]}, "path_PBEsol_strain_percent_and_stress_GPa": "0.0 0.0; 1.4 4.65; 3.5 10.9; 7.0 20.1; 10.5 27.1; 14.0 30.8; 17.5 32.2; 21.0 32.0; 24.5 25.7", "path_RPBE_strain_percent_and_stress_GPa": "0.0 0.0; 1.4 3.93; 3.5 9.2; 7.0 16.9; 10.5 22.6; 14.0 25.5; 17.5 26.5; 21.0 26.3; 24.5 20.8", "at_the_highest_stress_r2SCAN": {"space_group": "C2/m (12)", "stresses_xx_yy_zz_yz_xz_xy_GPa_tension_positive": [-0.02, 0.0, -0.01, 0.0, 30.1, 0.0], "bonds_in_the_cell_with_their_lengths_unstrained_and_here_ang": ["2 Nb–N: 2.19 to 2.44", "2 Nb–N: 2.19 to 2.16", "2 Nb–N: 2.19 to 2.08"], "structure": {"cell_ang": [[-1.242, -2.159, 1.672], [1.784, -2.159, 1.672], [0.542, 0.0, 3.344]], "atoms_ang": ["Nb 0.000 0.000 0.000", "N 0.542 -2.159 3.344"]}}, "notes_on_the_results": {"doubts": ["In r²SCAN this structure is unstable, or nearly so, even with no load: its lowest phonon is 10.63i THz at q = (1, 0, 0), and its stiffness's least eigenvalue 65 GPa. So the values are those of a crystal that may distort only as far as its cell and symmetry allow."]}, "run_times": ["r²SCAN relaxation of the crystal, in VASP, 2 runs (2 atoms): 108 to 236 s each on 16 vCPUs (AMD EPYC).", "r²SCAN relaxations along the path, in VASP, 3 runs (2 atoms): 390 to 1,327 s each on 16 vCPUs (AMD EPYC, Intel Xeon).", "r²SCAN single point at the peak, and a trial of moments, in VASP (2 atoms): 404 s on 16 vCPUs (AMD EPYC).", "r²SCAN phonons and stiffness of the unstrained crystal, in VASP (32 atoms): 1,717 s on 32 vCPUs (AMD EPYC).", "PBEsol relaxation of the crystal, in VASP (2 atoms): 36 s on 16 vCPUs (AMD EPYC).", "PBEsol relaxations along the path, in VASP, 2 runs (2 atoms): 132 to 1,585 s each on 16 vCPUs (AMD EPYC).", "RPBE relaxation of the crystal, in VASP (2 atoms): 24 s on 16 vCPUs (AMD EPYC).", "RPBE relaxations along the path, in VASP (2 atoms): 1,122 s on 16 vCPUs (AMD EPYC)."]}